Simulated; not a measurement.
{"title": "Electromigration barriers: the Al antisite with a vacancy in Ni2Al3", "crystal": {"formula": "Ni2Al3", "structure": "D513", "space group": "P-3m1 (164)", "r²SCAN conventional cell's edges in Å, and its angles": [4.006, 4.006, 4.866, 90.0, 90.0, 120.0]}, "method": "Plane-wave PAW DFT in our DFT code, in a periodic cell of 135 sites, at the perfect crystal's lattice at 0 K, with no spin–orbit coupling or zero-point energy. The learned potential PET-MAD proposed the starting structures, and gives none of the values. Structures and vibrations are r²SCAN's, without spin, with 0.25 eV of Gaussian smearing and k-points about 0.26 Å⁻¹ apart. Energies are single points on an interpolated mesh that is three times as fine, extrapolated from 0.15 eV of smearing to none, each with a search for lower electronic and magnetic states at 0.30 Å⁻¹. PBEsol and RPBE take those structures, scaled to their own volumes of the crystal. The smooth cutoff's middle is 480 eV in r²SCAN and 360 eV in the others. Each energy is corrected to zero pressure, by r²SCAN's stress and bulk modulus. The vibrations of form 2, form 3, the saddle of hop 15, the saddle of hop 16 and the saddle of hop 19 were run separately, in 81 minutes on an H100, and aren't among its listed runs.", "lab_check": "This method missed its lab check. The main method differed from the measured values of 12 energies of vacancies' formation and migration by 12% on average; 5 elements' activation energies of self-diffusion by 3% on average; 5 elements' diffusion coefficients at high temperatures by a factor of 6.9 on average (all too low); 7 tracers' activation energies in compounds by 27% on average (5 too high); and 4 tracers' diffusion coefficients in compounds by a factor of 110 on average (all too low). Those are in Al, Co, Cu, Mo, MoSi2, Ni2Si, Ni3Al, NiAl, TiAl and W, and we found no firm value for Ru, Rh or Ir. Only the compounds' tracers were outside our limits. Compounds were taken as exactly stoichiometric, though a slight excess of one element can move their energies by more than these misses.", "our_tests": "In r²SCAN, in five or six crystals of high symmetry, cells of over twice the size moved 24 single defects' formation energies by 2% on average (0.13 eV at most), and 10 vacancies' barriers by 2% (0.08 eV). One of those cells' 9 searches for an interstitial missed its lowest form, by 0.2 eV. Denser k-points moved such energies by under 1% on average, and prefactors by up to threefold. A second search, on another potential, repeated 20 of 20 defects' barriers, and VASP's single points differed on 13 by under 1% on average (0.04 eV at most). A search can still miss a lower form or route. ", "about": "As this defect travels it carries 1 Al atom with it and 2 Ni atoms the other way. A migration barrier is the highest saddle of the lowest route found on which the defect advances without end, over the lowest form that has the same atoms, which needn't lie on that route. How much it carries depends on its number too, so the activation energy adds its formation energy, with atoms taken from or given to the bulk. That is an effective energy at 300 °C, with the chemical potentials that the bulk's single defects set at the exact composition. Rates are from classical harmonic transition-state theory, with the forms in equilibrium with each other, and are poor for barriers under about 0.15 eV. All methods use r²SCAN's vibrations of all the free atoms, in which any mode under 1.0 THz counts as that, but for a saddle's unstable one. Diffusion is that of a walk on the listed hops. A hop with no prefactor of its own takes that of r²SCAN's limiting one, and a form with no vibrations of its own takes the entropy of r²SCAN's lowest. The walk's count of parallel paths can be threefold off. The temperatures stand for a working chip, an accelerated test and the hottest step in making its wiring, at zero pressure. The current's force isn't calculated here. Lengths are in Å, volumes in Å³, charges in e and moments in μB. Directions have three indices. Bader charges are rough, and are left out where the program found their basins unstable.", "search": {"about": "The potential tried hops of near atoms of either element into an empty site, and of two in a chain where one alone fell back. The defect had to stay within about 5 Å across, with at most three further misplaced atoms or empty sites. It sought no saddle over 7 eV. r²SCAN screened the likely hops by single points, and refined the lowest routes by climbing-image elastic bands.", "on the potential": {"forms": 347, "elastic bands": 1414}, "in r²SCAN": {"single points": 52, "relaxations": 18, "elastic bands": 28}}, "effective formation energy of its lowest form, eV": {"r²SCAN": 1.22, "PBEsol": 1.05, "RPBE": 1.04, "spread": "0.18 eV, or 16% of their mean size"}, "binding energy of form 1 against its parts far apart (Ni vacancy and Al on Ni's site), in eV, positive if bound": {"r²SCAN": 0.16, "PBEsol": 0.18, "RPBE": 0.17}, "supercell": [[-6.009, -10.4079, 0.0], [-12.018, 0.0, 0.0], [0.0, 0.0, -14.5993]], "perfect crystal, in r²SCAN": {"Al": {"mean Bader charge": 1.83, "mean Bader volume": 7.0}, "Ni": {"mean Bader charge": -2.75, "mean Bader volume": 23.3}}, "forms, with energies over each method's lowest": [{"form": 1, "energy, eV": {"r²SCAN": 0.0, "PBEsol": 0.0, "RPBE": 0.0}, "in r²SCAN": {"parts": [{"part": "Ni vacancy", "neighbours": {"Al": "1 at 2.02, 1 at 2.36, 2 at 2.39, 1 at 2.44, 1 at 2.55, 2 at 2.62", "Ni": "3 at 2.74"}, "neighbours in the perfect cell": {"Al": "4 at 2.42, 1 at 2.44, 3 at 2.52", "Ni": "3 at 2.72"}}, {"part": "Al on Ni's site", "neighbours": {"Al": "1 at 2.50, 3 at 2.59, 2 at 2.68, 1 at 2.70, 1 at 2.76", "Ni": "2 at 2.55, 1 at 2.68"}}], "the parts' distances from each other, from an antisite's lattice site": [4.84], "structure": {"elements, in order": "Al82Ni52", "positions": [[-12.0092, -7.0477, -9.864], [-12.0093, -4.6209, -6.505], [-9.8679, -5.8719, -7.9676], [-12.0154, -6.9432, -4.8511], [-12.019, -4.6263, -1.7202], [-10.0078, -5.7857, -3.1511], [-12.0196, -6.9415, -0.0051], [-12.0226, -4.6284, -11.5879], [-10.0107, -5.8037, -12.9001], [-8.0042, -6.9553, -9.7481], [-7.9786, -4.5887, -6.5697], [-5.9979, -5.7971, -8.0192], [-8.0103, -6.9377, -4.8726], [-8.0101, -4.6268, -1.7096], [-6.0081, -5.7852, -3.1548], [-8.0119, -6.9391, -0.0072], [-7.9729, -4.7241, -11.4677], [-5.9846, -5.8052, -12.9058], [-9.7151, -3.2962, -9.9662], [-9.9663, -1.146, -6.5698], [-8.0045, -2.3086, -8.0811], [-10.0061, -3.4642, -4.8535], [-10.015, -1.1543, -1.7097], [-8.0122, -2.313, -3.1529], [-10.017, -3.4704, -0.0164], [-10.0806, -1.0733, -11.4677], [-8.0504, -2.335, -12.8805], [-4.0018, -6.9361, -9.7614], [-4.0256, -4.605, -6.5677], [-14.1193, -5.8389, -7.9888], [-4.0025, -6.9366, -4.8714], [-4.0073, -4.6251, -1.7109], [-14.0245, -5.7842, -3.1541], [-4.0051, -6.9381, -0.0234], [-4.0307, -4.6261, -11.4456], [-14.0449, -5.796, -12.8934], [-6.0552, -3.4488, -9.6792], [-6.0185, -1.1619, -6.5787], [-4.0029, -2.3133, -8.0205], [-6.0089, -3.4663, -4.8507], [-6.0134, -1.159, -1.7027], [-4.0084, -2.3116, -3.1482], [-6.0128, -3.4741, -0.0016], [-5.9814, -1.1405, -11.4526], [-3.997, -2.3195, -12.893], [-8.0175, -0.0503, -9.6791], [-14.0128, -8.1223, -6.5677], [-12.0168, -9.2485, -8.0205], [-8.0094, -0.0014, -4.8507], [-14.0211, -8.0964, -1.7109], [-12.0181, -9.2542, -3.1482], [-8.018, -0.0009, -0.0016], [-14.0338, -8.1162, -11.4456], [-12.0193, -9.2403, -12.893], [-2.0931, -3.407, -9.8639], [-2.0402, -1.1417, -6.5589], [-12.0223, -2.1405, -7.9678], [-2.0057, -3.4648, -4.8512], [-2.0077, -1.1538, -1.7069], [-12.0175, -2.3049, -3.1512], [-2.0063, -3.4692, -0.005], [-2.0114, -1.1315, -11.4467], [-12.0345, -2.2984, -12.9001], [-3.9938, 0.0071, -9.721], [-10.0209, -8.1346, -6.5589], [-8.0018, -9.2455, -8.0196], [-4.0081, -0.0012, -4.8458], [-10.0151, -8.1004, -1.7069], [-8.0089, -9.2497, -3.1533], [-4.0157, -0.0056, 0.011], [-9.9977, -8.1148, -11.4467], [-8.0027, -9.246, -12.8946], [-0.0106, 0.0152, -9.7481], [-6.0079, -8.0944, -6.5718], [-16.0314, -9.2344, -8.0193], [0.0016, 0.001, -4.8727], [-6.0123, -8.097, -1.713], [-16.0262, -9.2492, -3.1548], [-0.0004, 0.0004, -0.0071], [-6.0054, -8.0929, -11.4434], [-16.0318, -9.2188, -12.9058], [-11.9261, -4.5727, -9.0919], [-10.012, -5.7804, -5.5756], [-12.0153, -4.6242, -4.1307], [-10.0128, -5.7845, -0.7152], [-12.0179, -4.6257, -13.925], [-10.055, -5.7053, -10.3962], [-7.9996, -4.6564, -9.0187], [-6.0055, -5.7791, -5.5749], [-8.0107, -4.6287, -4.152], [-6.0107, -5.7825, -0.7153], [-8.0133, -4.6271, -13.8774], [-6.0094, -5.7617, -10.4497], [-10.0356, -1.1305, -9.019], [-8.0073, -2.3102, -5.5799], [-10.0169, -1.1539, -4.1521], [-8.0164, -2.3154, -0.7122], [-10.0168, -1.1568, -13.8775], [-4.0011, -4.6248, -9.0213], [-14.0136, -5.7779, -5.5834], [-4.0025, -4.6258, -4.1514], [-14.022, -5.7827, -0.7159], [-4.0064, -4.628, -13.8841], [-13.9544, -5.7435, -10.4041], [-5.9886, -1.1446, -9.0207], [-4.0102, -2.311, -5.5737], [-6.0074, -1.1555, -4.1499], [-4.0128, -2.3139, -0.7064], [-6.0342, -1.171, -13.8662], [-4.0697, -2.3017, -10.4558], [-14.0178, -8.0913, -9.0213], [-12.0185, -9.2561, -5.5738], [-14.0193, -8.092, -4.1514], [-12.0223, -9.2568, -0.7064], [-14.0232, -8.0942, -13.8841], [-12.0405, -9.3121, -10.4558], [-2.0025, -1.1531, -9.0199], [-12.0149, -2.3113, -5.5758], [-2.0021, -1.1555, -4.1477], [-12.0189, -2.3099, -0.7153], [-2.0047, -1.1548, -13.8827], [-11.9713, -2.3858, -10.3964], [-10.012, -8.096, -9.0198], [-8.0121, -9.2515, -5.5765], [-10.0137, -8.0947, -4.1477], [-8.016, -9.2538, -0.7091], [-10.0145, -8.0973, -13.8827], [-8.0108, -9.2507, -10.4479], [-6.001, -8.0904, -9.0226], [-16.0196, -9.2499, -5.575], [-6.0078, -8.0944, -4.1544], [-16.0251, -9.2528, -0.7154], [-6.0094, -8.0952, -13.8906], [-16.0066, -9.2619, -10.4498]]}}}, {"form": 2, "energy, eV": {"r²SCAN": 0.06, "PBEsol": 0.08, "RPBE": 0.08}, "in r²SCAN": {"parts": ["Ni vacancy", "Al on Ni's site"], "the parts' distances from each other, from an antisite's lattice site": [4.87], "its vibrations' entropy over form 1's, with thermal expansion, in k": 0.0, "its share of these defects at 300 °C": 0.07}}, {"form": 3, "energy, eV": {"r²SCAN": 0.16, "PBEsol": 0.17, "RPBE": 0.15}, "in r²SCAN": {"parts": ["Ni vacancy", "Al on Ni's site"], "the parts' distances from each other, from an antisite's lattice site": [4.01], "its vibrations' entropy over form 1's, with thermal expansion, in k": 0.2, "its share of these defects at 300 °C": 0.08}}, {"form": 4, "energy, eV": {"r²SCAN": 0.17, "PBEsol": 0.17, "RPBE": 0.16}, "in r²SCAN": {"parts": ["Ni vacancy", "Al on Ni's site"], "the parts' distances from each other, from an antisite's lattice site": [4.15]}}, {"form": 5, "energy, eV": {"r²SCAN": 0.17, "PBEsol": 0.16, "RPBE": 0.15}, "in r²SCAN": {"parts": ["Ni vacancy", "Al on Ni's site"], "the parts' distances from each other, from an antisite's lattice site": [4.87]}}, {"form": 6, "energy, eV": {"r²SCAN": 0.34, "PBEsol": 0.35, "RPBE": 0.32}, "in r²SCAN": {"parts": ["Ni vacancy", "Al on Ni's site"], "the parts' distances from each other, from an antisite's lattice site": [2.72]}}, {"form": 7, "energy, eV": {"r²SCAN": 0.82, "PBEsol": 0.74, "RPBE": 0.74}, "in r²SCAN": {"parts": ["Ni vacancy", "Ni vacancy", {"part": "Al interstitial", "neighbours": {"Al": "2 at 2.55, 4 at 2.60, 2 at 2.71", "Ni": "2 at 2.68, 2 at 2.74"}}], "the parts' distances from each other": [4.15, 2.96, 2.96]}}, {"form": 8, "energy, eV": {"r²SCAN": 0.9, "PBEsol": 0.79, "RPBE": 0.83}, "in r²SCAN": {"parts": ["Ni vacancy", "Ni vacancy", {"part": "Al interstitial", "neighbours": {"Al": "1 at 2.56, 5 at 2.58 to 2.60, 1 at 2.68, 1 at 2.73", "Ni": "1 at 2.72, 1 at 2.75, 1 at 2.77, 1 at 2.80, 2 at 2.85"}}], "the parts' distances from each other": [4.15, 3.83, 6.91]}}, {"form": 9, "energy, eV": {"r²SCAN": 0.96, "PBEsol": 0.85, "RPBE": 0.83}, "in r²SCAN": {"parts": ["Ni vacancy", "Ni vacancy", "Al on Ni's site", {"part": "Ni interstitial", "neighbours": {"Al": "4 at 2.49, 1 at 2.51, 1 at 2.53, 2 at 2.55, 1 at 2.75", "Ni": "1 at 2.78, 1 at 2.81, 1 at 2.88"}}], "the parts' distances from each other, from an antisite's lattice site": [4.15, 4.15, 2.93, 4.01, 2.92, 2.83]}}, {"form": 10, "energy, eV": {"r²SCAN": 0.97, "PBEsol": 0.87, "RPBE": 0.89}, "in r²SCAN": {"parts": ["Ni vacancy", "Ni vacancy", {"part": "Al interstitial", "neighbours": {"Al": "3 at 2.56, 1 at 2.60, 2 at 2.62, 1 at 2.67, 1 at 2.74", "Ni": "1 at 2.63, 2 at 2.74, 2 at 2.83"}}], "the parts' distances from each other": [4.84, 3.94, 3.01]}}, {"form": 11, "energy, eV": {"r²SCAN": 0.99, "PBEsol": 0.88, "RPBE": 0.92}, "in r²SCAN": {"parts": ["Ni vacancy", "Ni vacancy", {"part": "Al interstitial", "neighbours": {"Al": "2 at 2.56, 2 at 2.59, 2 at 2.60, 1 at 2.64, 1 at 2.74", "Ni": "2 at 2.74, 1 at 2.76, 2 at 2.83, 1 at 2.88"}}], "the parts' distances from each other": [4.01, 3.82, 3.82]}}, {"form": 12, "energy, eV": {"r²SCAN": 1.05, "PBEsol": 0.93, "RPBE": 0.97}, "in r²SCAN": {"parts": ["Ni vacancy", "Ni vacancy", {"part": "Al interstitial", "neighbours": {"Al": "1 at 2.56, 4 at 2.58, 1 at 2.60, 1 at 2.67, 1 at 2.72", "Ni": "1 at 2.75, 1 at 2.77, 2 at 2.79, 1 at 2.84, 1 at 2.86"}}], "the parts' distances from each other": [4.84, 3.83, 6.33]}}, {"form": 13, "energy, eV": {"r²SCAN": 1.12, "PBEsol": 0.96, "RPBE": 1.01}, "in r²SCAN": {"parts": ["Ni vacancy", "Ni vacancy", {"part": "Al interstitial", "neighbours": {"Al": "5 at 2.58, 1 at 2.61, 1 at 2.67, 1 at 2.74", "Ni": "1 at 2.72, 2 at 2.75, 1 at 2.80, 2 at 2.87"}}], "the parts' distances from each other": [2.72, 4.87, 3.81]}}, {"form": 14, "energy, eV": {"r²SCAN": 1.23, "PBEsol": 1.11, "RPBE": 1.06}, "in r²SCAN": {"parts": ["Ni vacancy", "Ni vacancy", "Al on Ni's site", {"part": "Ni interstitial", "neighbours": {"Al": "4 at 2.47, 4 at 2.50", "Ni": "2 at 2.79, 2 at 2.83"}}], "the parts' distances from each other, from an antisite's lattice site": [4.15, 2.72, 2.93, 4.87, 2.92, 3.95]}}, {"form": 15, "energy, eV": {"r²SCAN": 1.36, "PBEsol": 1.18, "RPBE": 1.17}, "in r²SCAN": {"parts": ["Ni vacancy", "Ni vacancy", "Al on Ni's site", {"part": "Ni interstitial", "neighbours": {"Al": "4 at 2.45 to 2.48, 3 at 2.51, 1 at 2.53", "Ni": "1 at 2.80, 3 at 2.83, 1 at 2.86"}}], "the parts' distances from each other, from an antisite's lattice site": [2.72, 4.84, 2.91, 4.01, 3.91, 3.91]}}, {"form": 16, "energy, eV": {"r²SCAN": 1.5, "PBEsol": 1.32, "RPBE": 1.29}, "in r²SCAN": {"parts": ["Ni vacancy", "Ni vacancy", "Al on Ni's site", {"part": "Ni interstitial", "neighbours": {"Al": "1 at 2.47, 1 at 2.50, 2 at 2.52, 2 at 2.54, 1 at 2.59, 1 at 2.61, 1 at 2.69", "Ni": "1 at 2.76, 1 at 2.79, 1 at 2.94, 1 at 2.99, 1 at 3.03"}}], "the parts' distances from each other, from an antisite's lattice site": [4.01, 2.72, 3.7, 4.84, 3.76, 2.72]}}, {"form": 17, "energy, eV": {"r²SCAN": 2.59, "PBEsol": 2.52, "RPBE": 2.28}, "in r²SCAN": {"parts": ["Ni vacancy", "Al on Ni's site", "Al on Ni's site", {"part": "Ni on Al's site", "site's multiplicity and symmetry": "1, -3m."}], "the parts' distances from each other, from an antisite's lattice site": [2.72, 4.01, 2.42, 4.84, 2.42, 2.42]}}], "hops, with energies likewise": [{"hop": 1, "from form": 1, "to form": 1, "moves": ["Al goes 1.9 Å, from Ni's site to Al's site", "Al goes 1.9 Å, from Al's site to Ni's site"], "saddle, eV": {"r²SCAN": 0.65, "PBEsol": 0.53, "RPBE": 0.51}}, {"hop": 2, "from form": 4, "to form": 8, "moves": ["Al goes 2.21 Å along about ⟨001⟩, from Al's site to off the sites", "Al goes 2.18 Å, from Ni's site to Al's site"], "saddle, eV": {"r²SCAN": 1.39, "PBEsol": 1.17, "RPBE": 1.16}}, {"hop": 3, "from form": 7, "to form": 8, "moves": ["Al goes 2.13 Å, from off the sites to Al's site", "Al goes 2.09 Å along about ⟨001⟩, from Al's site to off the sites"], "saddle, eV": {"r²SCAN": 1.43, "PBEsol": 1.21, "RPBE": 1.21}}, {"hop": 4, "from form": 9, "to form": 9, "moves": ["Al goes 2.18 Å, from Ni's site to Al's site", "Al goes 2.18 Å along about ⟨2-21⟩, from Al's site to Ni's site"], "saddle, eV": {"r²SCAN": 1.65, "PBEsol": 1.48, "RPBE": 1.4}}, {"hop": 5, "from form": 2, "to form": 5, "moves": ["Al goes 2.23 Å along about ⟨001⟩, from Ni's site to Al's site", "Al goes 2.13 Å along about ⟨001⟩, from Al's site to Ni's site"], "saddle, eV": {"r²SCAN": 1.67, "PBEsol": 1.57, "RPBE": 1.41}}, {"hop": 6, "from form": 10, "to form": 1, "moves": ["Al goes 2.34 Å along about ⟨2-21⟩, from off the sites to Al's site", "Al goes 2.23 Å, from Al's site to Ni's site"], "saddle, eV": {"r²SCAN": 1.86, "PBEsol": 1.73, "RPBE": 1.66}}, {"hop": 7, "from form": 1, "to form": 12, "moves": ["Al goes 2.34 Å, from Al's site to off the sites", "Al goes 2.21 Å along about ⟨001⟩, from Ni's site to Al's site"], "saddle, eV": {"r²SCAN": 1.9, "PBEsol": 1.73, "RPBE": 1.69}}, {"hop": 8, "from form": 11, "to form": 3, "moves": ["Al goes 2.36 Å, from off the sites to Al's site", "Al goes 2.24 Å along about ⟨001⟩, from Al's site to Ni's site"], "saddle, eV": {"r²SCAN": 1.91, "PBEsol": 1.74, "RPBE": 1.7}}, {"hop": 9, "from form": 15, "to form": 16, "moves": ["Al goes 1.91 Å, from Ni's site to Al's site", "Al goes 1.88 Å along about ⟨2-21⟩, from Al's site to Ni's site"], "saddle, eV": {"r²SCAN": 2.01, "PBEsol": 1.76, "RPBE": 1.7}}, {"hop": 10, "from form": 6, "to form": 13, "moves": ["Al goes 2.29 Å, from Al's site to off the sites", "Al goes 2.28 Å, from Ni's site to Al's site"], "saddle, eV": {"r²SCAN": 2.09, "PBEsol": 1.91, "RPBE": 1.85}}, {"hop": 11, "from form": 3, "to form": 15, "moves": ["Ni goes 2.9 Å along about ⟨-111⟩, from Ni's site to off the sites", "Al goes 2.23 Å along about ⟨2-21⟩, from Al's site to Ni's site", "Al goes 2.13 Å, from Ni's site to Al's site"], "saddle, eV": {"r²SCAN": 2.25, "PBEsol": 2.03, "RPBE": 1.9}}, {"hop": 12, "from form": 6, "to form": 13, "moves": ["Al goes 2.36 Å along about ⟨2-21⟩, from Ni's site to Al's site", "Al goes 2.28 Å along about ⟨2-21⟩, from Al's site to off the sites"], "saddle, eV": {"r²SCAN": 2.29, "PBEsol": 2.01, "RPBE": 1.91}}, {"hop": 13, "from form": 4, "to form": 9, "moves": ["Ni goes 2.9 Å along about ⟨-111⟩, from Ni's site to off the sites"], "saddle, eV": {"r²SCAN": 2.37, "PBEsol": 2.16, "RPBE": 2.02}, "r²SCAN Vineyard prefactor from form 1, THz": 36.0}, {"hop": 14, "from form": 10, "to form": 12, "moves": ["Al goes 2.36 Å along about ⟨2-21⟩, from off the sites to Al's site", "Al goes 2.35 Å, from Al's site to off the sites"], "saddle, eV": {"r²SCAN": 2.42, "PBEsol": 2.11, "RPBE": 2.05}}, {"hop": 15, "from form": 17, "to form": 1, "moves": ["Ni goes 2.02 Å, from Al's site to Ni's site", "Al goes 1.87 Å, from Ni's site to Al's site"], "saddle, eV": {"r²SCAN": 2.6, "PBEsol": 2.53, "RPBE": 2.26}, "r²SCAN Vineyard prefactor from form 1, THz": 16.0}, {"hop": 16, "from form": 3, "to form": 9, "moves": ["Ni goes 2.92 Å along about ⟨12-1⟩, from Ni's site to off the sites"], "saddle, eV": {"r²SCAN": 2.67, "PBEsol": 2.48, "RPBE": 2.3}, "r²SCAN Vineyard prefactor from form 1, THz": 25.0}, {"hop": 17, "from form": 5, "to form": 14, "moves": ["Ni goes 2.92 Å along about ⟨211⟩, from Ni's site to off the sites"], "saddle, eV": {"r²SCAN": 2.69, "PBEsol": 2.47, "RPBE": 2.29}}, {"hop": 18, "from form": 17, "to form": 16, "moves": ["Ni goes 2.5 Å along about ⟨001⟩, from Al's site to off the sites", "Al goes 1.87 Å, from Ni's site to Al's site"], "saddle, eV": {"r²SCAN": 2.7, "PBEsol": 2.63, "RPBE": 2.39}, "r²SCAN Vineyard prefactor from form 1, THz": 6.5}, {"hop": 19, "from form": 10, "to form": 11, "moves": ["Ni goes 2.75 Å along about ⟨12-1⟩, from Ni's site to Ni's site"], "saddle, eV": {"r²SCAN": 2.92, "PBEsol": 2.66, "RPBE": 2.54}, "r²SCAN Vineyard prefactor from form 1, THz": 110.0}], "directions": {"in the basal plane": {"the hops in one period of r²SCAN's route, each in some orientation and sense": [13, 4, 13, 2, 3, 3, 2, 13, 4, 13, 2, 3, 3, 2], "limiting hop": {"r²SCAN": 13, "PBEsol": 13, "RPBE": 13}, "migration barrier, eV": {"r²SCAN": 2.37, "PBEsol": 2.16, "RPBE": 2.02, "spread": "0.35 eV, or 16% of their mean size"}, "form 1 isn't on this route, whose barrier from its own lowest form is, in eV": {"r²SCAN": 2.2, "PBEsol": 1.98, "RPBE": 1.86}, "activation energy, with its formation, eV": {"r²SCAN": 3.58, "PBEsol": 3.21, "RPBE": 3.05, "spread": "0.53 eV, or 16% of their mean size"}, "r²SCAN migration volume": 2.0, "rates": {"r²SCAN unstable mode, i THz": 3.1, "r²SCAN Vineyard prefactor from form 1, in the fixed cell, THz": 36.0, "prefactor with thermal expansion, as used, THz": 72.0, "log10 of the passages over one such saddle each way, per second, over the number of defects in the lowest form": {"100 °C": {"r²SCAN": -18.1, "PBEsol": -15.3, "RPBE": -13.4, "spread": 4.7}, "300 °C": {"r²SCAN": -6.9, "PBEsol": -5.1, "RPBE": -3.9, "spread": 3.0}, "400 °C": {"r²SCAN": -3.9, "PBEsol": -2.3, "RPBE": -1.2, "spread": 2.7}}}, "log10 of the defect's own diffusion coefficient at 300 °C, in cm²/s": {"r²SCAN": -23.0, "PBEsol": -21.2, "RPBE": -20.0}, "limiting saddle, in r²SCAN": {"moving atoms": [{"element": "Ni", "off the straight line": 0.44, "neighbours": {"Al": "1 at 2.30, 1 at 2.31, 1 at 2.33, 1 at 2.44, 1 at 2.55", "Ni": "1 at 2.75, 1 at 2.76, 1 at 2.87"}}], "structure": {"elements, in order": "Al82Ni52", "positions": [[-12.0174, -7.0357, -9.8164], [-12.0584, -4.5853, -6.4975], [-9.9606, -6.0263, -7.8333], [-11.9499, -6.9133, -4.8562], [-11.9998, -4.6375, -1.7217], [-10.0055, -5.7917, -3.2248], [-12.0154, -6.9378, 0.0095], [-12.1538, -4.6872, -11.5839], [-9.9893, -5.7646, -12.87], [-8.0075, -6.8971, -9.7688], [-7.9785, -4.5651, -6.5716], [-5.9126, -5.8408, -8.0135], [-8.0821, -6.9064, -4.867], [-8.0233, -4.637, -1.7087], [-6.0149, -5.7836, -3.1619], [-8.0133, -6.9344, 0.0025], [-7.8966, -4.6908, -11.3834], [-5.987, -5.801, -12.9004], [-10.0169, -3.3905, -10.6335], [-9.9982, -1.1598, -6.5487], [-7.9263, -2.1338, -7.9639], [-10.008, -3.5041, -4.7719], [-10.0117, -1.1526, -1.7059], [-7.9983, -2.306, -3.1266], [-10.0121, -3.4712, -0.0102], [-10.0117, -0.9731, -11.4833], [-8.028, -2.3426, -12.8663], [-3.9859, -6.9488, -9.7414], [-3.9994, -4.6044, -6.5546], [-14.0825, -5.822, -7.9925], [-4.0138, -6.9333, -4.8799], [-4.0108, -4.6271, -1.7103], [-14.0267, -5.7918, -3.1548], [-4.0088, -6.9378, -0.0469], [-4.0171, -4.6223, -11.4417], [-14.0857, -5.8232, -12.9155], [-6.0479, -3.5022, -9.7322], [-5.9583, -1.1361, -6.5329], [-4.0047, -2.3141, -8.0133], [-5.9996, -3.4585, -4.8471], [-6.0059, -1.1545, -1.6895], [-4.0077, -2.3202, -3.1348], [-6.0131, -3.4732, 0.009], [-6.0141, -1.1681, -11.4429], [-4.009, -2.3145, -12.8821], [-8.0167, 0.0086, -9.7211], [-14.0176, -8.1172, -6.566], [-12.0377, -9.277, -8.0229], [-8.0063, -0.0016, -4.8551], [-14.0167, -8.0974, -1.7123], [-12.0249, -9.2492, -3.1359], [-8.0129, -0.0002, 0.0146], [-14.0156, -8.1196, -11.4422], [-12.0098, -9.2548, -12.882], [-2.071, -3.4429, -9.7981], [-2.0416, -1.1393, -6.5435], [-12.0322, -2.1382, -7.9604], [-2.0139, -3.4639, -4.83], [-2.0067, -1.1542, -1.6977], [-12.021, -2.2969, -3.1337], [-2.0045, -3.4705, 0.0007], [-2.0245, -1.1371, -11.4454], [-12.0116, -2.2994, -12.8866], [-3.9991, -0.0006, -9.7117], [-10.0154, -8.2907, -6.5437], [-7.9783, -9.2654, -8.0224], [-3.9994, -0.0251, -4.7903], [-10.0137, -8.0785, -1.701], [-8.0017, -9.2482, -3.1406], [-4.0074, 0.002, 0.0094], [-10.0012, -8.105, -11.4354], [-8.0084, -9.2448, -12.8846], [0.016, 0.0052, -9.7342], [-6.0062, -8.1198, -6.5645], [-16.0255, -9.2777, -8.0189], [0.0033, -0.0027, -4.8593], [-6.0129, -8.0909, -1.7154], [-16.0248, -9.2419, -3.1602], [0.0006, 0.0044, -0.0018], [-6.0104, -8.1038, -11.442], [-16.0287, -9.1862, -12.919], [-11.7631, -4.5241, -9.0591], [-12.0296, -4.6139, -4.1282], [-10.0146, -5.7838, -0.7054], [-12.0248, -4.6274, -13.9212], [-10.0571, -5.7561, -10.3964], [-9.3652, -3.8982, -8.4712], [-6.0564, -5.7763, -5.6084], [-7.992, -4.6094, -4.1414], [-6.0087, -5.7841, -0.7151], [-8.0041, -4.6314, -13.876], [-5.9716, -5.8041, -10.437], [-10.0014, -1.2817, -9.0362], [-8.0174, -2.3185, -5.5438], [-10.0097, -1.1571, -4.1411], [-8.0139, -2.3119, -0.69], [-10.0165, -1.1478, -13.8834], [-8.0003, -2.3075, -10.4285], [-4.0146, -4.625, -9.0096], [-13.9949, -5.7901, -5.5765], [-4.0118, -4.6315, -4.1508], [-14.0206, -5.7847, -0.7238], [-4.007, -4.6293, -13.8839], [-13.9841, -5.772, -10.4098], [-6.0014, -1.1782, -9.0152], [-4.0005, -2.3151, -5.5588], [-6.0067, -1.1515, -4.1216], [-4.0063, -2.3148, -0.7018], [-6.0137, -1.1624, -13.874], [-4.032, -2.3026, -10.4405], [-14.0151, -8.0927, -9.0143], [-12.0109, -9.2426, -5.5583], [-14.0132, -8.088, -4.1576], [-12.0187, -9.2483, -0.6975], [-14.0226, -8.0941, -13.8844], [-12.0098, -9.2915, -10.447], [-1.9953, -1.1587, -9.0115], [-12.0026, -2.3267, -5.5576], [-1.9926, -1.1605, -4.133], [-12.017, -2.311, -0.7028], [-2.0029, -1.1549, -13.8788], [-12.0705, -2.3374, -10.4299], [-9.9902, -8.0959, -8.9982], [-8.0117, -9.2426, -5.5589], [-10.015, -8.1268, -4.1295], [-8.0126, -9.2487, -0.702], [-10.0121, -8.0902, -13.8708], [-8.0069, -9.252, -10.4398], [-6.0204, -8.0793, -9.0166], [-16.0204, -9.2526, -5.577], [-6.0207, -8.0837, -4.1595], [-16.0224, -9.2495, -0.7228], [-6.0093, -8.091, -13.8878], [-16.0194, -9.2347, -10.437]]}}}, "along c": {"the hops in one period of r²SCAN's route, each in some orientation and sense": [18, 9, 11, 16, 13, 2, 3, 3, 2, 13, 16, 11, 9, 18, 15, 1, 15], "limiting hop": {"r²SCAN": 18, "PBEsol": 18, "RPBE": 18}, "migration barrier, eV": {"r²SCAN": 2.7, "PBEsol": 2.63, "RPBE": 2.39, "spread": "0.31 eV, or 12% of their mean size"}, "activation energy, with its formation, eV": {"r²SCAN": 3.92, "PBEsol": 3.68, "RPBE": 3.43, "spread": "0.49 eV, or 13% of their mean size"}, "r²SCAN migration volume": 6.0, "rates": {"r²SCAN unstable mode, i THz": 1.8, "r²SCAN Vineyard prefactor from form 1, in the fixed cell, THz": 6.5, "prefactor with thermal expansion, as used, THz": 53.0, "log10 of the passages over one such saddle each way, per second, over the number of defects in the lowest form": {"100 °C": {"r²SCAN": -22.8, "PBEsol": -21.8, "RPBE": -18.6, "spread": 4.2}, "300 °C": {"r²SCAN": -10.0, "PBEsol": -9.4, "RPBE": -7.3, "spread": 2.7}, "400 °C": {"r²SCAN": -6.5, "PBEsol": -5.9, "RPBE": -4.2, "spread": 2.3}}}, "log10 of the defect's own diffusion coefficient at 300 °C, in cm²/s": {"r²SCAN": -25.2, "PBEsol": -24.0, "RPBE": -22.3}, "limiting saddle, in r²SCAN": {"moving atoms": [{"element": "Ni", "off the straight line": 0.16, "neighbours": {"Al": "1 at 2.26, 1 at 2.40, 1 at 2.51, 1 at 2.57, 1 at 2.59", "Ni": "2 at 2.39, 1 at 2.66"}}, {"element": "Al", "off the straight line": 0.03, "neighbours": {"Ni": "1 at 2.40, 2 at 2.53, 1 at 2.90", "Al": "1 at 2.49, 2 at 2.61, 1 at 2.62, 2 at 2.69, 1 at 2.93"}}], "structure": {"elements, in order": "Al82Ni52", "positions": [[-12.0155, -6.9432, -9.7403], [-12.0294, -4.8279, -6.6276], [-10.0098, -5.8203, -8.0467], [-12.0241, -6.9606, -4.8629], [-12.0558, -4.6279, -1.686], [-10.1584, -5.8354, -3.1185], [-12.0187, -6.9413, 0.0049], [-12.017, -4.6347, -11.4454], [-10.0176, -5.7897, -12.8854], [-8.0064, -6.941, -9.7434], [-8.0366, -4.6625, -6.7276], [-5.9818, -5.7973, -8.0345], [-8.0281, -7.0717, -5.0104], [-8.0242, -4.6158, -1.6359], [-5.9343, -5.8304, -3.1008], [-8.0132, -6.9441, 0.016], [-8.0092, -4.6278, -11.4586], [-6.0042, -5.7853, -12.8833], [-10.0048, -3.4748, -9.765], [-9.8353, -1.0568, -6.6106], [-7.9501, -2.3107, -8.0711], [-8.0638, -4.6476, -4.2301], [-9.9996, -1.1433, -1.7016], [-8.0303, -2.2068, -3.2255], [-10.0158, -3.4669, 0.0179], [-10.0034, -1.1546, -11.4445], [-8.005, -2.3069, -12.8958], [-4.004, -6.9403, -9.7582], [-4.0, -4.6223, -6.5753], [-14.062, -5.8054, -8.041], [-4.0153, -6.931, -4.8949], [-3.9894, -4.6072, -1.6985], [-14.0384, -5.8033, -3.1505], [-4.0075, -6.9389, 0.0038], [-3.9985, -4.6254, -11.4465], [-14.0211, -5.7874, -12.8861], [-5.9965, -3.469, -9.7682], [-5.9553, -1.101, -6.5892], [-4.0005, -2.3307, -8.036], [-5.9634, -3.366, -4.9477], [-6.0116, -1.1585, -1.7093], [-4.0095, -2.3054, -3.1502], [-6.0072, -3.4649, 0.0112], [-5.9981, -1.1529, -11.4482], [-4.0021, -2.3113, -12.8854], [-8.0007, -0.0001, -9.7506], [-14.0149, -8.1001, -6.5753], [-12.0208, -9.2344, -8.0351], [-7.9969, -0.0036, -4.8112], [-14.0158, -8.0973, -1.7045], [-12.0106, -9.2421, -3.1475], [-8.009, -0.002, 0.0026], [-14.0127, -8.0996, -11.4469], [-12.0158, -9.252, -12.8878], [-1.9967, -3.4793, -9.739], [-2.0382, -1.1423, -6.6009], [-11.9896, -2.3327, -8.0741], [-2.0722, -3.51, -4.7713], [-2.0169, -1.147, -1.6984], [-12.0208, -2.3089, -3.0148], [-2.0056, -3.4686, 0.0221], [-1.9964, -1.1566, -11.4384], [-12.012, -2.3132, -12.8733], [-3.9916, -0.0059, -9.7248], [-10.0409, -8.1094, -6.5758], [-8.0046, -9.2375, -8.0259], [-3.9889, 0.0037, -4.8341], [-10.0088, -8.1143, -1.6945], [-8.0194, -9.2387, -3.1519], [-4.0044, -0.001, 0.0118], [-10.0087, -8.1028, -11.4425], [-8.0094, -9.2556, -12.8834], [0.0173, -0.0023, -9.7318], [-5.9896, -8.1083, -6.5816], [-16.02, -9.2096, -8.0414], [0.0028, 0.085, -4.7684], [-6.0142, -8.117, -1.6944], [-16.0162, -9.22, -3.1461], [0.0022, -0.0003, 0.013], [-6.007, -8.1018, -11.4437], [-16.0193, -9.2527, -12.8868], [-11.7071, -2.4879, -5.4832], [-12.0854, -4.6267, -4.1858], [-10.02, -5.7839, -0.7081], [-12.0175, -4.6304, -13.878], [-10.0114, -5.7871, -10.4522], [-8.005, -4.6179, -9.0577], [-6.0947, -5.707, -5.5411], [-9.963, -5.7262, -5.5491], [-6.009, -5.7813, -0.6998], [-8.013, -4.6289, -13.8672], [-6.0057, -5.7834, -10.4512], [-9.9874, -1.1667, -9.004], [-10.0632, -1.0937, -4.1748], [-9.9963, -3.4795, -4.1243], [-8.0083, -2.3114, -0.7226], [-10.0122, -1.1547, -13.8872], [-8.0026, -2.3109, -10.469], [-4.0082, -4.6282, -9.0208], [-14.0325, -5.7884, -5.5883], [-4.0481, -4.6385, -4.1466], [-14.0288, -5.7848, -0.7034], [-4.0071, -4.6256, -13.8812], [-14.0173, -5.7859, -10.4507], [-5.9955, -1.1563, -9.021], [-3.9773, -2.2942, -5.5924], [-5.9893, -1.1384, -4.1487], [-4.0045, -2.3116, -0.7131], [-6.0007, -1.1531, -13.8893], [-3.9925, -2.3123, -10.4442], [-14.0177, -8.0985, -9.0267], [-12.023, -9.269, -5.5805], [-14.028, -8.0845, -4.1493], [-12.0191, -9.2528, -0.7098], [-14.019, -8.0964, -13.8842], [-12.0069, -9.256, -10.4463], [-1.9754, -1.1694, -9.0103], [-12.0103, -4.6358, -9.022], [-1.9339, -1.1932, -4.1833], [-12.0199, -2.313, -0.6684], [-2.0035, -1.1542, -13.8782], [-12.005, -2.3172, -10.4575], [-10.0089, -8.1023, -9.0215], [-8.0001, -9.3127, -5.592], [-10.0188, -8.0968, -4.1441], [-8.009, -9.2556, -0.713], [-10.0139, -8.1003, -13.8823], [-8.0021, -9.2591, -10.4381], [-6.0051, -8.0945, -9.0208], [-16.007, -9.2516, -5.5839], [-6.011, -8.0478, -4.1502], [-16.0216, -9.2468, -0.7063], [-6.0088, -8.097, -13.8795], [-16.0158, -9.2573, -10.4486]]}}}}, "for reference, copper's vacancy, calculated alike": {"migration barrier, eV": {"r²SCAN": 0.81, "PBEsol": 0.82, "RPBE": 0.69}, "activation energy, with its formation, eV": {"r²SCAN": 1.96, "PBEsol": 2.07, "RPBE": 1.68}}, "doubts": ["Some of these results are doubtful; see the notes after them."], "notes_on_the_results": {"doubts": ["The potential's search left paths untried or unsettled that might be lower."]}, "run_times": ["r²SCAN relaxation of the crystal, and its stresses in each functional, in our DFT code (5 atoms): 54 s on 16 vCPUs (AMD EPYC).", "r²SCAN relaxation in our DFT code (135 atoms): 12 s on 16 vCPUs (AMD EPYC).", "r²SCAN single point, with a search for lower electronic states, in our DFT code (135 atoms): 483 s on 16 vCPUs (AMD EPYC).", "PBEsol single point, with a search for lower electronic states, in our DFT code, 33 runs (134 to 135 atoms): 15 to 28 s each on one H200.", "RPBE single point, with a search for lower electronic states, in our DFT code, 33 runs (134 to 135 atoms): 14 to 26 s each on one H200.", "r²SCAN vibrations in our DFT code, 5 runs (134 to 135 atoms): 14 to 914 s each on one H200.", "search for forms and paths on a learned potential (134 atoms): 8,903 s on 16 vCPUs (AMD EPYC).", "r²SCAN single points on proposed structures in our DFT code, 8 runs (134 atoms): 13 to 18 s each on one H200.", "r²SCAN relaxation in our DFT code, 14 runs (134 atoms): 8 to 13 s each on one H200.", "r²SCAN climbing-image elastic band in our DFT code, 23 runs (134 atoms): 18 to 40 s each on one H200.", "r²SCAN relaxation in our DFT code, 4 runs (134 atoms): 9 to 10 s each on one H100.", "r²SCAN single point, with a search for lower electronic states, in our DFT code, 32 runs (134 atoms): 24 to 41 s each on one H200.", "search for forms and paths on a learned potential (134 atoms): 4,438 s on 32 vCPUs (AMD EPYC).", "r²SCAN single points on proposed structures in our DFT code (134 atoms): 19 s on one H100.", "r²SCAN climbing-image elastic band in our DFT code, 5 runs (134 atoms): 27 to 42 s each on one H100.", "r²SCAN single point, with a search for lower electronic states, in our DFT code, 7 runs (134 atoms): 27 to 37 s each on one H100.", "PBEsol single point, with a search for lower electronic states, in our DFT code, 7 runs (134 atoms): 16 to 23 s each on one H100.", "RPBE single point, with a search for lower electronic states, in our DFT code, 7 runs (134 atoms): 16 to 26 s each on one H100.", "r²SCAN vibrations, for some of the atoms, in our DFT code, 9 runs (134 atoms): 119 to 141 s each on one H100."]}